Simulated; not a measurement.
{"reaction": "Hf(OH)2F2 + H2O → Hf(OH)3F + HF", "what": "Protolysis in the gas: the OH of H2O takes the place of F on Hf, and that leaves with its H.", "about": "One reaction of two uncharged molecules in the gas. The first is a precursor for atomic layer or chemical vapour deposition, a fragment of one or the product of its earlier exchanges, and the other a co-reactant, etchant, by-product or radical that it may meet. Such reactions run where doses overlap, and are only analogues of those on a surface. The reaction was listed by rule, so the same pair may react faster in another way, and its molecules may never have been made. Each is taken as a monomer, though some, such as BH3 and many of Al's, dimerise. Formulas show which atoms are joined, and no multiple bonds.", "method": {"program": "PySCF 2.15.1, in Gaussian basis sets with density fitting. Elements beyond Kr have scalar-relativistic core potentials, and lighter ones no relativity.", "search": "The learned potential OrbMol-v2 searched each molecule's shapes, conformers and spins. It sought the path from random guesses with the bonds half made, and by drawing the free molecules together, and followed each saddle down on both sides. Isomers of one complex are taken to interconvert freely.", "structures": "The lowest few forms of each molecule and the lowest path's saddles were relaxed in ωB97X-D3(BJ), in def2-TZVP with def2-SVP on C and H. So were that path's intermediates, and the reactants' complex and the deepest one where the potential binds them by over 34 kJ/mol, in one whole spin. That functional also gave the harmonic vibrations (by finite differences), the dipoles, the Mayer bond orders and the Hirshfeld charges, whose free atoms are spherical, spin-restricted Hartree–Fock ones.", "energies": "Single points on those structures in def2-TZVPD, with no counterpoise correction. ωB97M-V is the main method, and each molecule has the spin that is lowest in it. Open shells are unrestricted, and so is a singlet saddle, pair's complex or molecule with a partly filled d shell, where ωB97X-D3(BJ) finds that lower. Those states were tested for stability only in that functional, from which the others start. The d⁰ molecules of Cr, Ru and Os were tested too, unless a doubt says otherwise, but are taken as open shells only where all four functionals prefer that by 8 kJ/mol or more, since exact exchange favours it. Other singlet molecules are restricted and untested. r²SCAN has no exact exchange, and usually puts barriers too low. Spin–orbit coupling is left out, but for the levels of free O, OH and halogen atoms, which are from separate first-order PBE0 runs in our DFT code.", "CCSD(T)": "On restricted Hartree–Fock orbitals with a frozen core, in def2-TZVPP, plus MP2's change on going to def2-QZVPP. It isn't extrapolated to a complete basis. Transition metals' outer s and p shells, and the d shells of Ga to Br and In to I, are correlated in these valence bases with no counterpoise correction, which overbinds their saddles and complexes (by up to 26 kJ/mol, or 39%, in a few tests in MP2).", "thermal_terms": "Ideal gases at 1 bar, of rigid rotors with unscaled harmonic vibrations, each in one conformer. The entropy of modes under about 100 cm⁻¹ is damped by Grimme's formula. All the methods share these terms.", "rates": "Transition-state theory from the free reactants over each saddle, with Eckart's tunnelling. That is in series with their meeting, as hard spheres 5 Å across, and with the products' parting, by detailed balance with such a meeting (or for a single product, with its falling apart at kT/h). They're forward rates, in the limit of high pressure, with any complex in a steady state. An error of 10 kJ/mol changes one eightfold at 300 °C. The shared entropies' error can be tenfold too, and isn't in the spread."}, "known_errors": ["Against measurements on small molecules, ωB97M-V missed three of our five marks. Its reaction enthalpies are off by 7 kJ/mol on average (8%) in 27 cases with no transition metal, which passed, and by 20 (24%) in 14 with one, which missed. Its 16 rates of abstraction are off threefold on average, which passed. Its 12 other rates are off twentyfold, and their changes between like cases by 106%, which missed. The worst are its only two of transition metals: Ti(NMe2)4 with NH3 is ten million times too slow, for no known reason, and Fe(CO)4 with H2, which changes spin, 20,000 times too fast. Its 20 activation energies are off by 7 kJ/mol (42%), which missed. In that order CCSD(T), which lacks that Ti case, is off by 6%, 16%, elevenfold, eightfold and 21%. Four more cases have no calculated rate. Nearly all the rates are of silanes and germanes, and none is of Mo, W, Ru, Rh or Ir, nor of an exchange between centres, a silylation, an addition to an oxo or a transfer of O.", "In 47 random cases with a rate, most of them small, a separate search from other random starts gave one over ten times higher in 1 (2%), by 300,000 times, and over ten times lower in 2.", "DFT refines only the potential's lowest saddle for a stage, unless that fails. "], "molecules": {"Hf(OH)2F2": {"spin": "singlet", "reacting_bonds": ["Hf–F 1.92 Å, order 0.94"], "charges_e": ["Hf +0.96"], "dipole_D": 3.29, "symmetry_number": 2}, "H2O": {"spin": "singlet", "reacting_bonds": ["H–O 0.96 Å, order 1.00"], "dipole_D": 2.05, "symmetry_number": 2}, "Hf(OH)3F": {"spin": "singlet", "reacting_bonds": ["Hf–O 1.93 Å, order 1.00"], "charges_e": ["Hf +0.92"], "dipole_D": 3.01, "symmetry_number": 3}, "HF": {"spin": "singlet", "reacting_bonds": ["H–F 0.93 Å, order 0.97"], "dipole_D": 1.9, "symmetry_number": 1}}, "reaction_enthalpy_at_298_K_kJ_mol": {"ωB97M-V": 50.1, "PW6B95-D3(BJ)": 50.6, "PBE0-D3(BJ)": 51.1, "r²SCAN-D4": 54.9, "CCSD(T)": 47.3, "range": "7.6 kJ/mol, 15% of their mean size", "signs": "agree"}, "of_which_zero_point_kJ_mol": -5.1, "reaction_entropy_at_298_K_J_mol_K": 2.7, "ωB97M-V_reaction_free_energy_at_1_bar_kJ_mol": {"100 °C": 49.1, "200 °C": 48.7, "300 °C": 48.1, "400 °C": 47.3}, "paths": [{"whole_spin": "singlet", "tries": 244, "path": "The lowest that one search found. A lower one may exist.", "another_search": "Those tries were in two searches, and the other's path is 0.6 powers of ten slower at 300 °C in ωB97M-V.", "stages": [{"no_barrier": "On the potential the free products can fall together into the reactants' complex with no barrier. ωB97X-D3(BJ) single points at 20 places on that approach, from +1 to -127 kJ/mol over those molecules in their lowest spins, show none over 4 kJ/mol, though one between two of them wouldn't show, and that functional and basis tend to bind more than ωB97M-V does."}], "lowest_complexes_found": [{"what": "the reactants' complex", "enthalpy_over_the_free_reactants_at_298_K_kJ_mol": {"ωB97M-V": -61.6, "PW6B95-D3(BJ)": -56.9, "PBE0-D3(BJ)": -57.3, "r²SCAN-D4": -63.6, "range": "6.7 kJ/mol, 11% of their mean size", "signs": "agree"}, "entropy_at_298_K_J_mol_K": -140.6, "parting": ["Hf–F 1.95 Å, order 0.89", "H–O 0.97 Å, order 0.96"], "forming": ["Hf–O 2.38 Å, order 0.31", "H–F 2.48 Å, order 0.00"], "charge_on_the_first_reactants_atoms_e": -0.2}]}], "rates": {"no_saddle": "The methods enter only by the reaction's free energy, so their agreement says nothing of the rate's error.", "°C": [100, 200, 300, 400], "log10_rate_constant_cm3_per_molecule_and_s": {"ωB97M-V": [-16.2, -14.6, -13.6, -12.8], "PW6B95-D3(BJ)": [-16.2, -14.7, -13.6, -12.9], "PBE0-D3(BJ)": [-16.3, -14.7, -13.7, -12.9], "r²SCAN-D4": [-16.8, -15.1, -14.0, -13.2], "CCSD(T)": [-15.8, -14.3, -13.3, -12.6], "range": [1.0, 0.8, 0.7, 0.6]}, "ωB97M-V_log10_chance_per_collision": [-6.9, -5.4, -4.4, -3.7], "ωB97M-V_limited_at_300_°C_by": "the products' parting, so this is only a ceiling, and the need to line up can make the real rate far lower"}, "run_times": ["search over shapes, conformers and spins, with the learned potential OrbMol-v2, 4 runs (2 to 8 atoms): 12 to 32 s each on 4 vCPUs (AMD EPYC, Intel Xeon).", "ωB97X-D3(BJ) relaxations and vibrations, and single points in four functionals, in PySCF, 2 runs (7 to 8 atoms): 131 to 166 s each on 8 vCPUs (AMD EPYC).", "ωB97X-D3(BJ) relaxations and vibrations, and single points in four functionals, in PySCF, 2 runs (2 to 3 atoms): 10 to 18 s each on 4 vCPUs (AMD EPYC).", "search for a reaction's path, with the learned potential OrbMol-v2, 2 runs (10 atoms): 185 to 329 s each on 16 vCPUs (AMD EPYC).", "ωB97X-D3(BJ) saddle search and vibrations, and single points in four functionals, in PySCF (10 atoms): 671 s on 8 vCPUs (AMD EPYC).", "ωB97X-D3(BJ) relaxation of a complex, its vibrations, and single points in four functionals, in PySCF, 2 runs (10 atoms): 612 to 859 s each on 8 vCPUs (AMD EPYC, Intel Xeon).", "CCSD(T) in a triple-zeta basis, and MP2 in that and a quadruple-zeta one, in PySCF (10 atoms): 616 s on 16 vCPUs (AMD EPYC).", "ωB97X-D3(BJ) single points along a path, in PySCF (10 atoms): 175 s on 8 vCPUs (AMD EPYC).", "CCSD(T) in a triple-zeta basis, and MP2 in that and a quadruple-zeta one, in PySCF, 2 runs (7 to 8 atoms): 258 to 295 s each on 8 vCPUs (AMD EPYC).", "CCSD(T) in a triple-zeta basis, and MP2 in that and a quadruple-zeta one, in PySCF, 2 runs (2 to 3 atoms): 4 to 5 s each on 4 vCPUs (AMD EPYC)."]}